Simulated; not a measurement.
{"title": "Ordered monolayers of R–Si(OH)₃ (R = octadecyl) on hydroxylated monoclinic HfO₂(001), with 7.6 bridging OH per nm²", "method": "Plane-wave PAW DFT in VASP 6.6.1, at 0 K with no vibrations. rev-vdW-DF2 relaxed the structures, and r²SCAN+rVV10, optB88-vdW and BEEF-vdW are single points on those. The three vdW-DFs use VASP's recommended PAW datasets at 500 eV, and r²SCAN+rVV10 harder ones at 600 eV. The single points have real-space projectors, a dipole correction and on a metal a finer mesh of k-points than the relaxations. Smearing is Gaussian, of 0.15 eV on a metal and otherwise 0.03, and energies are extrapolated to none. At each density, rigid molecules with extended chains were packed from random starts, the learned potential PET-MAD-S with D3 relaxed and varied the best of those, and DFT relaxed the lowest few. The free molecule is the lowest of up to four conformers, with its chain extended.", "known_errors": "This kind of calculation missed our marks against measured monolayers, each of which was compared at its measured density, or else at the one with the lowest energy per molecule. For 33 layers the change of work function was off by 0.5 to 0.6 eV (69 to 87%, by the functional), mostly too negative, which is about as poor as guessing one value. Only 8 of those were measured from a clean face, and there rev-vdW-DF2 was off by 0.4 eV (56%). The tilts of 22 were off by 23° (109%), mostly too large. The thicknesses of 13 were off by 18%, and the densities of 18 by 19%, both mostly too small. The energies are unchecked. A second, harder search of 55 random layers found a packing over 0.1 eV lower for 3 of them, by up to 0.3 eV (16%). It moved their changes of work function, which depend strongly on the packing, by about 0.14 eV (12%) on average, and by up to 1.6 eV. Finer k-points moved 16 layers' energies by at most 0.02 eV (0.3% on average). The layer is a perfect crystal with at most three molecules in its cell, on a flat face. So small a cell can space the heads unevenly, which overstates a layer's crowding. A real layer has disordered chains, domains and pinholes, and may rebuild the face, as thiolates do on Cu, Ag and Au by binding adatoms. The search started from the stated form of the head, with acidic protons free to move, so another form may be lower. No barrier to forming the layer, or to its falling apart, was calculated. The energies leave out the entropy that a gas loses on binding, and any solvent, so they don't by themselves say which density forms. Its silanols aren't condensed with each other, as a real silane layer's partly are.", "face": {"name": "hydroxylated monoclinic HfO₂(001), with 7.6 bridging OH per nm²", "made": "The slab was cut from the bulk crystal, with 4 trilayers, of which the lowest is held. Water was split on it, at places that were sought with the learned potential PET-MAD and ranked in r²SCAN+rVV10. Its back has the same ending, which is held too. It keeps the lattice constants of r²SCAN+rVV10, and was relaxed again in each layer's own cell."}, "molecule": {"formula": "C₁₈H₄₀O₃Si", "smiles": "O[Si](O)(O)CCCCCCCCCCCCCCCCCC", "R": "octadecyl"}, "equation": "O–H* + R–Si(OH)₃ → O–Si(OH)₂R* + H₂O", "notation": "* marks what is on the face, and a negative energy is downhill from the clean face and the gas. A tilt is from the face's normal, and the thickness runs from the clean face's highest atom to each molecule's highest, both other than H, and is averaged over the cell's molecules. The change of work function is that of the vacuum level over the face, against that under the slab. It leaves out band bending.", "layers": [{"molecules_per_nm²": 3.79, "area_per_molecule_Å²": 26.4, "molecules_in_the_cell": 1, "k_points": "3×3", "energy_of_the_equation_per_molecule_eV": {"rev-vdW-DF2": -2.55, "r²SCAN+rVV10": -2.67, "optB88-vdW": -3.25, "BEEF-vdW": -1.69}, "energy_per_area_in_rev-vdW-DF2_eV_per_nm²": -9.7, "change_of_work_function_eV": {"rev-vdW-DF2": -0.64, "r²SCAN+rVV10": -0.58, "optB88-vdW": -0.63, "BEEF-vdW": -0.56}, "tilt_of_each_tail_degrees": [49], "thickness_Å": 16.8, "gauche_bonds_within_the_cell's_tails": 0, "each_molecule's_bonds_to_the_face_Å": ["Si–O 1.71, Si–O 1.89, O–Hf 2.25"], "packings_relaxed_with_the_potential": 80, "DFT's_other_packings_above_it_eV_per_molecule": [0.09, 0.25]}], "structure_of_one_layer": {"molecules_per_nm²": 3.79, "cell_Å": [[5.089, 0.0, 0.0], [0.0, 5.184, 0.0], [0.0, 0.0, 60.0]], "atoms_Å": ["O 3.83 1.32 1.47 held", "H 3.29 1.96 1.00 held", "O 4.34 3.89 1.77 held", "O 1.19 0.79 2.10 held", "H 0.56 0.19 1.64 held", "Hf 2.99 4.97 2.69 held", "Hf 5.07 2.41 2.92 held", "O 1.73 3.44 3.22 held", "O 3.59 1.22 4.03 held", "O 4.04 3.88 4.31", "O 0.81 1.65 4.83", "Hf 2.46 2.77 5.20", "Hf 4.70 0.21 5.66", "O 1.31 4.27 5.94", "O 3.12 1.33 6.62", "O 3.62 3.84 6.88", "O 0.37 0.90 7.52", "Hf 2.07 4.96 7.83", "Hf 4.26 2.37 8.28", "O 0.86 3.50 8.58", "O 2.68 1.27 9.22", "O 3.19 3.96 9.46", "O 4.99 1.69 10.18", "Hf 1.64 2.78 10.43", "Hf 3.76 0.20 10.93", "O 0.49 4.36 11.29", "H 1.08 4.94 11.82", "O 2.26 1.31 11.77", "O 2.90 3.65 11.99", "Si 3.02 2.38 13.12", "O 4.31 1.22 12.87", "O 1.56 1.99 13.93", "C 3.86 3.32 14.57", "C 3.02 4.45 15.20", "C 2.19 4.10 16.44", "C 1.45 5.33 16.97", "C 0.54 5.08 18.17", "C -0.12 6.37 18.66", "C -1.08 6.17 19.83", "C -1.68 7.48 20.34", "C -2.65 7.31 21.51", "C -3.21 8.63 22.03", "C -4.18 8.46 23.19", "C -4.74 9.79 23.71", "C -5.71 9.62 24.88", "C -6.27 10.95 25.40", "C -7.24 10.78 26.57", "C -7.79 12.10 27.11", "C -8.76 11.94 28.27", "C -9.29 13.27 28.81", "H 5.20 1.44 13.29", "H 1.50 2.38 14.82", "H 4.18 2.60 15.36", "H 4.78 3.75 14.15", "H 2.34 4.89 14.44", "H 3.69 5.29 15.49", "H 2.85 3.68 17.23", "H 1.43 3.31 16.24", "H 2.20 6.11 17.23", "H 0.84 5.75 16.15", "H 1.12 4.62 18.99", "H -0.24 4.34 17.89", "H -0.66 6.84 17.82", "H 0.67 7.09 18.96", "H -1.89 5.48 19.53", "H -0.55 5.66 20.67", "H -0.86 8.16 20.64", "H -2.20 7.99 19.50", "H -2.13 6.78 22.34", "H -3.48 6.64 21.20", "H -3.72 9.16 21.20", "H -2.38 9.29 22.33", "H -5.02 7.81 22.88", "H -3.68 7.93 24.02", "H -3.90 10.44 24.02", "H -5.25 10.32 22.89", "H -5.21 9.08 25.70", "H -6.55 8.97 24.57", "H -6.77 11.49 24.58", "H -5.43 11.60 25.71", "H -8.08 10.13 26.26", "H -6.73 10.24 27.40", "H -6.94 12.75 27.42", "H -8.29 12.65 26.28", "H -9.60 11.30 27.96", "H -8.25 11.38 29.09", "H -9.81 13.83 28.02", "H -10.00 13.12 29.64", "H -8.46 13.90 29.18"]}, "run_times": ["rev-vdW-DF2 relaxation of a molecule in VASP, with the learned potential PET-MAD-S choosing the steps, 2 runs (62 atoms): 624 to 1,097 s each on 32 vCPUs (AMD EPYC, Intel Xeon).", "single points of a molecule in VASP, in rev-vdW-DF2, optB88-vdW, BEEF-vdW (62 atoms): 635 s on 32 vCPUs (AMD EPYC).", "single points of a molecule in VASP, in r²SCAN+rVV10 (62 atoms): 420 s on 32 vCPUs (AMD EPYC).", "rev-vdW-DF2 relaxation of a molecule in VASP, with the learned potential PET-MAD-S choosing the steps (3 atoms): 206 s on 8 vCPUs (AMD EPYC).", "single points of a molecule in VASP, in rev-vdW-DF2, optB88-vdW, BEEF-vdW (3 atoms): 410 s on 8 vCPUs (AMD EPYC).", "single points of a molecule in VASP, in r²SCAN+rVV10 (3 atoms): 295 s on 8 vCPUs (AMD EPYC).", "search over packings with the learned potential PET-MAD-S and D3 (89 atoms): 536 s on 16 vCPUs (AMD EPYC).", "rev-vdW-DF2 relaxation in VASP, with the learned potential PET-MAD-S choosing the steps, 3 runs (89 atoms): 347 to 513 s each on 32 vCPUs (AMD EPYC, Intel Xeon).", "rev-vdW-DF2 relaxation in VASP, with the learned potential PET-MAD-S choosing the steps, 2 runs (30 atoms): 417 to 452 s each on 16 vCPUs (AMD EPYC).", "single points in VASP, in rev-vdW-DF2, optB88-vdW, BEEF-vdW (89 atoms): 306 s on 32 vCPUs (Intel Xeon).", "single points in VASP, in r²SCAN+rVV10, 2 runs (30 to 89 atoms): 453 to 677 s each on 32 vCPUs (AMD EPYC, Intel Xeon).", "single points in VASP, in rev-vdW-DF2, with spin (89 atoms): 372 s on 32 vCPUs (AMD EPYC).", "single points in VASP, in rev-vdW-DF2, optB88-vdW, BEEF-vdW (30 atoms): 465 s on 16 vCPUs (AMD EPYC)."]}